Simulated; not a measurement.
{"material": "I4/mcm Hf₂Si(101) on P4₂/nmc HfO₂(001)", "family": "metals on semiconductors and insulators", "design": {"substrate": "HfO2 P4_2/nmc", "film": "Hf2Si", "fit": 1}, "method": "One abrupt interface between two stoichiometric slabs in vacuum, at 0 K, with the film strained to the substrate. Indices are on the axes of each space group's standard setting. Each crystal was relaxed beforehand in r²SCAN+rVV10 in VASP. The learned potential PET-MAD ranked its faces and endings, and with D3 chose the arrangement, and but for magnetic metals and some other magnets set the film's thinning and inner displacements and each slab's far face, which DFT holds as they are. r²SCAN+rVV10 in our DFT code (PAW, 480 eV, dipole correction) relaxed up to 6 Å on each side of the interface, and the same atoms of each slab alone, for up to three pairs of endings. The values are those of the pair with the highest work of separation less the cost of its two cuts, which is the potential's less what the bare slabs gain in DFT. Band edges are those of the unstrained bulk crystals in HSE06, plus any spin–orbit shift from r²SCAN in VASP, lined up by the atoms' potentials in each slab's middle, and followed to the interface along any field there.", "check_against_measurements": {"summary": "The barriers were compared with published measurements on 249 pairs, whatever face was measured and with a pair's two barriers related by its measured gap, and were 0.45 eV off for electrons and 0.53 for holes (root mean square), with the largest misses on wide gaps. Their differences between two substrates under one metal beat predicting none, though for electrons only narrowly without the gaps of over 5 eV, but those between two metals on one substrate didn't: they were 0.44 eV off against 0.38, though 70% of those measured at 0.2 eV or more had the right sign. The works were compared with those of 62 pairs, mostly from liquid drops on ceramics or glass and then raised by 28% (the median by which the solid metals' calculated surface energies exceed their liquids' measured surface tensions), and were 0.76 J/m² too high on average, most of all on nitrides, SiC and diamond, and their differences were worse than predicting none (1.04 against 0.54 J/m²). The dipole is unchecked. Where two metals' barriers were calculated to differ by 0.65 eV or more, the measured difference was typically a third of that, so a ranking of metals is the calculation's, and may not hold in real contacts. The 25 electron barriers that were calculated at 0.6 eV or less, with 1.5 eV or more for holes, were 0.5 eV too low on average. About a fifth of the library was added after this comparison: most of its magnets, ordered alloys and semimetals, every crystal of over 24 atoms, and those with Pr, Nd or a noble gas. Eleven electron barriers with those metals, seven of them Cr's, were then 0.77 eV off, or 0.43 without Cr on BN, which was 2.2 eV too low. Three more were stopped unfinished.", "properties": {"electron barrier": {"bar": "missed, with an error in a change of substrate of 0.63 eV, against a bar of 0.40 and 1.31 for predicting no change", "least_change_taken_as_resolved": "0.65 eV"}, "hole barrier": {"bar": "missed, with an error in a change of substrate of 0.80 eV, against a bar of 0.40 and 1.71 for predicting no change", "least_change_taken_as_resolved": "0.8 eV"}}, "failed": {"a barrier's change between two metals on one substrate": "an error of 0.44 eV, against a bar of 0.40 and 0.38 for predicting no change", "work of separation": "an error in a change of 1.04 J/m², against a bar of 0.45 and 0.54 for predicting no change"}}, "known_limit": "Against measurements of liquid metals on crystals with a gap, this method's works of separation did worse than predicting no change. They are those of ideal, clean faces, and can be many times the measured ones, above all on diamond, SiC and nitrides.", "warnings": ["Nothing tests how far the two crystals would react in time, or whether this interface could be grown. Other faces, endings or oxygen contents can give very different values."], "caution": "Some of these results are doubtful; see the notes after them.", "substrate": {"formula": "HfO2", "space_group": "P4_2/nmc", "lattice_lengths_A": [3.564, 3.564, 5.152], "face": "(001)", "cells_in_the_ending": 1, "outer_planes_before_relaxing": "O, Hf at 1.0 Å, O at 2.1 Å, O at 2.6 Å", "on_the_relaxed_bare_face": "each element's outermost atom lies at a depth of 0.0 Å for O and 0.9 Å for Hf", "hse06_gap_eV": 6.3, "r2scan_rvv10_gap_without_spin_orbit_coupling_eV": 5.16, "spin_orbit_coupling_included": true, "bare_ionisation_energy_eV": 9.08, "bare_electron_affinity_eV": 2.78}, "film": {"formula": "Hf2Si", "space_group": "I4/mcm", "lattice_lengths_A": [6.538, 6.538, 5.157], "face": "(101)", "cells_in_the_ending": 1, "outer_planes_before_relaxing": "Hf, Si at 0.4 Å, Hf at 0.8 Å, Hf at 2.0 Å", "on_the_relaxed_bare_face": "each element's outermost atom lies at a depth of 0.0 Å for Hf and 0.2 Å for Si", "note": "The lattice lengths are the unstrained crystal's, and the bare levels the strained film's.", "bare_work_function_eV": 3.43}, "fit": "4 cells of Hf₂Si(101) on 8 of HfO₂(001), with [1-1-1] along [110], in 101.6 Å² and 240 atoms; the film is strained by −1.8% and −4.9% in the plane and +1.8% along its normal", "values": {"electron_barrier_eV": 1.66, "hole_barrier_eV": 4.64, "work_of_separation_J_per_m2": 2.19, "shortest_distance_across_A": 2.0, "interface_dipole_eV": -1.01}, "standard_errors": {}, "definitions": {"electron_barrier_eV": "The substrate's conduction edge less the Fermi level.", "hole_barrier_eV": "The Fermi level less the substrate's valence edge.", "work_of_separation_J_per_m2": "The energy to part the interface into two relaxed slabs, with the film still strained.", "shortest_distance_across_A": "The shortest distance between an atom of the substrate and one of the film.", "interface_dipole_eV": "How far joining raises the film's levels against the substrate's, from where a common vacuum level puts them."}, "search": ["the learned potential PET-MAD, with D3's dispersion, relaxed 32 placings, and has a work of separation of 2.25 J/m² for this one", "HfO₂ ends, before relaxing and in one cell of its face, in O, Hf at 1.0 Å, O at 2.1 Å, O at 2.6 Å", "Hf₂Si ends, before relaxing and in one cell of its face, in Hf, Si at 0.4 Å, Hf at 0.8 Å, Hf at 2.0 Å"], "other_endings": [], "bonding": "shortest distance across 2.00 Å (Hf–O, the film's atom first); contacts within 1.17 times their covalent radii and 0.7 Å of both atoms' shortest: Hf–O 10.8 per nm² at 2.00–2.36 Å, Si–Hf 3.9 per nm² at 2.96–3.13 Å", "structure": {"cell_A": [[3.564, 3.564, 0.0], [-14.257, 14.257, 0.0], [0.0, 0.0, 43.2]], "symbols": "O Hf O O Hf O O Hf O O Hf O O Hf O O Hf O O Hf O O Hf O O Hf O O Hf O O Hf O O Hf O O Hf O O Hf O O Hf O O Hf O O Hf O O Hf O O Hf O O Hf O O Hf O O Hf O O Hf O O Hf O O Hf O O Hf O O Hf O O Hf O O Hf O O Hf O O Hf O O Hf O O Hf O O Hf O O Hf O O Hf O O Hf O O Hf O O Hf O O Hf O O Hf O O Hf O O Hf O O Hf O O Hf O O Hf O O Hf O O Hf O O Hf O O Hf O O Hf O O Hf O O Hf O O Hf O O Hf O O Hf O Hf Si Hf Hf Si Hf Hf Si Hf Hf Si Hf Hf Si Hf Hf Si Hf Hf Si Hf Hf Si Hf Hf Si Hf Hf Si Hf Hf Si Hf Hf Si Hf Hf Si Hf Hf Si Hf Hf Si Hf Hf Si Hf Hf Si Hf Hf Si Hf Hf Si Hf Hf Si Hf Hf Si Hf Hf Si Hf Hf Si Hf Hf Si Hf", "substrate_atoms": 168, "positions_from_the_learned_potential_A": [[-8.94, 10.7, 6.6], [-8.93, 12.48, 7.55], [-10.71, 12.48, 8.48], [-8.93, 10.7, 9.21], [-7.15, 14.26, 10.18], [-10.7, 12.48, 11.18], [-8.91, 10.69, 11.78], [-8.91, 12.47, 12.79], [-10.69, 12.47, 13.83], [-8.91, 10.69, 14.33], [-10.69, 10.69, 15.37], [-10.69, 12.47, 16.41], [-8.91, 10.69, 16.91], [-8.91, 12.47, 17.95], [-10.7, 12.54, 18.99], [-9.01, 10.75, 19.64], [-7.19, 14.09, 20.71], [-11.21, 12.42, 21.65], [-9.42, 10.78, 22.48], [-9.65, 12.49, 23.45], [-11.45, 11.87, 24.42], [-8.94, 14.26, 6.6], [-8.93, 16.05, 7.55], [-10.71, 16.05, 8.48], [-8.93, 14.26, 9.21], [-10.72, 14.26, 10.18], [-10.7, 16.04, 11.18], [-8.91, 14.26, 11.78], [-12.47, 12.47, 12.79], [-10.69, 16.04, 13.83], [-8.91, 14.26, 14.33], [-10.69, 14.26, 15.37], [-10.69, 16.04, 16.41], [-8.91, 14.26, 16.91], [-12.47, 12.47, 17.95], [-10.7, 15.93, 19.07], [-8.85, 14.22, 19.49], [-10.65, 14.07, 20.41], [-11.03, 15.73, 21.61], [-9.05, 13.88, 22.01], [-9.37, 15.7, 23.05], [-10.88, 14.35, 23.72], [-5.37, 7.14, 6.6], [-5.37, 8.92, 7.55], [-7.15, 8.92, 8.48], [-5.37, 7.14, 9.21], [-3.59, 10.69, 10.18], [-7.13, 8.91, 11.18], [-5.34, 7.13, 11.78], [-5.35, 8.91, 12.79], [-7.13, 8.91, 13.83], [-5.35, 7.13, 14.33], [-7.13, 7.13, 15.37], [-7.13, 8.91, 16.41], [-5.35, 7.13, 16.91], [-5.35, 8.91, 17.95], [-7.16, 9.01, 19.01], [-5.38, 7.34, 19.62], [-7.11, 7.27, 20.72], [-7.5, 9.09, 21.64], [-5.32, 7.55, 22.38], [-5.24, 9.08, 23.8], [-7.25, 9.23, 24.32], [-5.37, 10.7, 6.6], [-5.37, 12.48, 7.55], [-7.15, 12.48, 8.48], [-5.37, 10.7, 9.21], [-7.15, 10.69, 10.18], [-7.13, 12.48, 11.18], [-5.34, 10.69, 11.78], [-8.91, 8.91, 12.79], [-7.13, 12.47, 13.83], [-5.35, 10.69, 14.33], [-7.13, 10.69, 15.37], [-7.13, 12.47, 16.41], [-5.35, 10.69, 16.91], [-8.91, 8.91, 17.95], [-7.13, 12.41, 19.02], [-5.27, 10.67, 19.62], [-7.14, 10.66, 20.42], [-6.89, 12.26, 21.59], [-5.0, 10.53, 22.44], [-5.48, 12.44, 23.16], [-7.73, 12.47, 24.12], [-1.81, 3.57, 6.6], [-1.8, 5.35, 7.55], [-3.59, 5.36, 8.48], [-1.8, 3.57, 9.21], [-0.02, 7.13, 10.18], [-3.57, 5.35, 11.18], [-1.78, 3.56, 11.78], [-1.78, 5.35, 12.79], [-3.56, 5.35, 13.83], [-1.78, 3.56, 14.33], [-3.56, 3.56, 15.37], [-3.56, 5.35, 16.41], [-1.78, 3.56, 16.91], [-1.78, 5.35, 17.95], [-3.59, 5.51, 19.04], [-1.86, 3.63, 19.52], [-3.55, 3.85, 20.61], [-3.44, 5.66, 21.6], [-1.45, 3.84, 22.12], [-1.38, 5.49, 23.27], [-3.22, 5.46, 24.14], [-1.81, 7.14, 6.6], [-1.8, 8.92, 7.55], [-3.59, 8.92, 8.48], [-1.8, 7.14, 9.21], [-3.59, 7.13, 10.18], [-3.57, 8.91, 11.18], [-1.78, 7.13, 11.78], [-5.35, 5.35, 12.79], [-3.56, 8.91, 13.83], [-1.78, 7.13, 14.33], [-3.56, 7.13, 15.37], [-3.56, 8.91, 16.41], [-1.78, 7.13, 16.91], [-5.35, 5.35, 17.95], [-3.53, 8.93, 18.96], [-1.7, 7.16, 19.57], [-3.54, 7.36, 20.46], [-2.93, 9.02, 21.44], [-1.27, 7.24, 22.39], [-5.03, 5.64, 23.06], [-3.21, 8.56, 23.94], [-12.5, 14.26, 6.6], [1.76, 1.79, 7.55], [-0.02, 1.79, 8.48], [-12.5, 14.26, 9.21], [3.54, 3.56, 10.18], [-0.0, 1.78, 11.18], [-12.47, 14.26, 11.78], [1.78, 1.78, 12.79], [0.0, 1.78, 13.83], [-12.47, 14.26, 14.33], [0.0, 0.0, 15.37], [0.0, 1.78, 16.41], [-12.47, 14.26, 16.91], [1.78, 1.78, 17.95], [0.03, 2.06, 18.93], [-12.56, 14.22, 19.61], [-10.72, 17.59, 20.64], [0.1, 1.78, 21.47], [-13.19, 14.04, 22.49], [-12.59, 15.84, 23.15], [-0.14, 2.01, 24.28], [1.76, 3.57, 6.6], [1.76, 5.35, 7.55], [-0.02, 5.36, 8.48], [1.76, 3.57, 9.21], [-0.02, 3.56, 10.18], [-0.0, 5.35, 11.18], [1.78, 3.56, 11.78], [1.78, 5.35, 12.79], [-0.0, 5.35, 13.83], [1.78, 3.56, 14.33], [0.0, 3.56, 15.37], [-0.0, 5.35, 16.41], [1.78, 3.56, 16.91], [1.78, 5.35, 17.95], [-0.01, 5.22, 18.93], [1.91, 3.69, 19.57], [0.0, 3.67, 20.4], [0.37, 5.5, 21.42], [1.83, 3.46, 22.32], [-1.57, 1.85, 22.71], [0.52, 5.79, 24.02], [-8.66, 12.23, 36.6], [-10.75, 16.14, 36.46], [-11.79, 11.82, 35.89], [-10.48, 13.98, 34.66], [-7.89, 13.26, 34.23], [-13.55, 13.6, 33.92], [-11.76, 11.84, 32.59], [-9.41, 13.06, 32.22], [-11.27, 15.04, 31.84], [-13.55, 13.59, 30.49], [-10.95, 12.94, 30.1], [-8.6, 14.15, 29.78], [-11.24, 15.1, 28.33], [-12.44, 12.72, 28.04], [-9.83, 12.1, 27.72], [-8.55, 14.26, 26.16], [-10.66, 16.43, 25.71], [-11.62, 13.78, 25.65], [-4.2, 9.56, 36.6], [-9.86, 9.9, 36.46], [-7.33, 9.15, 35.89], [-6.02, 11.3, 34.66], [-7.0, 7.03, 34.23], [-9.1, 10.92, 33.92], [-7.3, 9.17, 32.59], [-4.96, 10.39, 32.22], [-6.82, 12.37, 31.84], [-9.1, 10.94, 30.47], [-6.5, 10.25, 30.14], [-7.74, 7.92, 29.79], [-6.81, 12.38, 28.42], [-8.02, 10.02, 28.01], [-5.41, 9.36, 27.74], [-7.79, 7.98, 26.12], [-9.56, 9.96, 26.12], [-7.2, 11.1, 25.58], [-3.31, 3.32, 36.6], [-5.41, 7.23, 36.46], [-2.88, 6.48, 35.89], [-1.57, 8.63, 34.66], [-2.54, 4.35, 34.23], [-4.64, 8.25, 33.92], [-2.85, 6.5, 32.59], [-4.07, 4.15, 32.22], [-5.93, 6.13, 31.84], [-4.67, 8.26, 30.52], [-2.07, 7.55, 30.16], [-3.29, 5.2, 29.81], [-5.96, 6.15, 28.54], [-3.61, 7.32, 28.16], [-1.01, 6.64, 27.77], [-3.32, 5.28, 26.22], [-5.22, 7.21, 26.08], [-2.88, 8.48, 25.9], [-13.11, 14.9, 36.6], [-0.95, 4.55, 36.46], [1.58, 3.8, 35.89], [-0.68, 2.39, 34.66], [-12.34, 15.94, 34.23], [-0.19, 5.58, 33.92], [1.61, 3.82, 32.59], [0.39, 1.48, 32.22], [-1.47, 3.46, 31.84], [-0.21, 5.57, 30.52], [-1.17, 1.29, 30.17], [1.18, 2.5, 29.79], [-1.53, 3.42, 28.53], [0.83, 4.61, 28.11], [-0.1, 0.39, 27.8], [1.03, 2.5, 26.26], [-0.8, 4.47, 26.19], [-1.95, 2.07, 25.77]], "relaxed_positions_A": [[-8.94, 10.7, 6.6], [-8.93, 12.48, 7.55], [-10.71, 12.48, 8.48], [-8.93, 10.7, 9.21], [-7.15, 14.26, 10.18], [-10.7, 12.48, 11.18], [-8.91, 10.69, 11.78], [-8.91, 12.47, 12.79], [-10.69, 12.47, 13.83], [-8.91, 10.69, 14.33], [-10.69, 10.69, 15.37], [-10.69, 12.47, 16.41], [-8.91, 10.69, 16.91], [-8.91, 12.47, 17.95], [-10.71, 12.52, 18.96], [-9.03, 10.73, 19.64], [-7.18, 14.14, 20.78], [-11.2, 12.45, 21.66], [-9.42, 10.78, 22.48], [-9.61, 12.49, 23.48], [-11.38, 11.97, 24.45], [-8.94, 14.26, 6.6], [-8.93, 16.05, 7.55], [-10.71, 16.05, 8.48], [-8.93, 14.26, 9.21], [-10.72, 14.26, 10.18], [-10.7, 16.04, 11.18], [-8.91, 14.26, 11.78], [-12.47, 12.47, 12.79], [-10.69, 16.04, 13.83], [-8.91, 14.26, 14.33], [-10.69, 14.26, 15.37], [-10.69, 16.04, 16.41], [-8.91, 14.26, 16.91], [-12.47, 12.47, 17.95], [-10.69, 15.88, 19.01], [-8.83, 14.16, 19.51], [-10.64, 14.03, 20.44], [-11.07, 15.69, 21.53], [-9.04, 13.92, 22.08], [-9.44, 15.66, 23.22], [-11.11, 14.43, 23.58], [-5.37, 7.14, 6.6], [-5.37, 8.92, 7.55], [-7.15, 8.92, 8.48], [-5.37, 7.14, 9.21], [-3.59, 10.69, 10.18], [-7.13, 8.91, 11.18], [-5.34, 7.13, 11.78], [-5.35, 8.91, 12.79], [-7.13, 8.91, 13.83], [-5.35, 7.13, 14.33], [-7.13, 7.13, 15.37], [-7.13, 8.91, 16.41], [-5.35, 7.13, 16.91], [-5.35, 8.91, 17.95], [-7.15, 9.03, 18.97], [-5.42, 7.29, 19.57], [-7.1, 7.29, 20.79], [-7.43, 9.12, 21.65], [-5.29, 7.53, 22.29], [-5.31, 9.07, 23.71], [-7.27, 9.19, 24.32], [-5.37, 10.7, 6.6], [-5.37, 12.48, 7.55], [-7.15, 12.48, 8.48], [-5.37, 10.7, 9.21], [-7.15, 10.69, 10.18], [-7.13, 12.48, 11.18], [-5.34, 10.69, 11.78], [-8.91, 8.91, 12.79], [-7.13, 12.47, 13.83], [-5.35, 10.69, 14.33], [-7.13, 10.69, 15.37], [-7.13, 12.47, 16.41], [-5.35, 10.69, 16.91], [-8.91, 8.91, 17.95], [-7.12, 12.32, 18.93], [-5.22, 10.63, 19.61], [-7.12, 10.66, 20.4], [-6.87, 12.29, 21.51], [-5.03, 10.57, 22.41], [-5.53, 12.44, 23.21], [-7.62, 12.35, 23.98], [-1.81, 3.57, 6.6], [-1.8, 5.35, 7.55], [-3.59, 5.36, 8.48], [-1.8, 3.57, 9.21], [-0.02, 7.13, 10.18], [-3.57, 5.35, 11.18], [-1.78, 3.56, 11.78], [-1.78, 5.35, 12.79], [-3.56, 5.35, 13.83], [-1.78, 3.56, 14.33], [-3.56, 3.56, 15.37], [-3.56, 5.35, 16.41], [-1.78, 3.56, 16.91], [-1.78, 5.35, 17.95], [-3.59, 5.48, 19.0], [-1.87, 3.6, 19.53], [-3.56, 3.83, 20.63], [-3.43, 5.64, 21.57], [-1.44, 3.79, 22.13], [-1.35, 5.46, 23.28], [-3.17, 5.58, 24.09], [-1.81, 7.14, 6.6], [-1.8, 8.92, 7.55], [-3.59, 8.92, 8.48], [-1.8, 7.14, 9.21], [-3.59, 7.13, 10.18], [-3.57, 8.91, 11.18], [-1.78, 7.13, 11.78], [-5.35, 5.35, 12.79], [-3.56, 8.91, 13.83], [-1.78, 7.13, 14.33], [-3.56, 7.13, 15.37], [-3.56, 8.91, 16.41], [-1.78, 7.13, 16.91], [-5.35, 5.35, 17.95], [-3.54, 8.8, 18.89], [-1.69, 7.12, 19.57], [-3.58, 7.35, 20.47], [-2.94, 9.01, 21.39], [-1.27, 7.25, 22.41], [-5.01, 5.62, 23.09], [-3.3, 8.76, 23.89], [-12.5, 14.26, 6.6], [1.76, 1.79, 7.55], [-0.02, 1.79, 8.48], [-12.5, 14.26, 9.21], [3.54, 3.56, 10.18], [-0.0, 1.78, 11.18], [-12.47, 14.26, 11.78], [1.78, 1.78, 12.79], [0.0, 1.78, 13.83], [-12.47, 14.26, 14.33], [0.0, 0.0, 15.37], [0.0, 1.78, 16.41], [-12.47, 14.26, 16.91], [1.78, 1.78, 17.95], [0.03, 2.03, 18.89], [-12.57, 14.16, 19.6], [-10.75, 17.52, 20.63], [0.04, 1.69, 21.39], [-13.41, 13.96, 22.56], [-12.67, 15.77, 23.07], [-0.17, 1.94, 24.25], [1.76, 3.57, 6.6], [1.76, 5.35, 7.55], [-0.02, 5.36, 8.48], [1.76, 3.57, 9.21], [-0.02, 3.56, 10.18], [-0.0, 5.35, 11.18], [1.78, 3.56, 11.78], [1.78, 5.35, 12.79], [0.0, 5.35, 13.83], [1.78, 3.56, 14.33], [0.0, 3.56, 15.37], [0.0, 5.35, 16.41], [1.78, 3.56, 16.91], [1.78, 5.35, 17.95], [-0.0, 5.17, 18.9], [1.91, 3.62, 19.5], [0.02, 3.63, 20.42], [0.32, 5.49, 21.4], [1.69, 3.42, 22.15], [-1.59, 1.79, 22.68], [0.56, 5.86, 23.98], [-8.65, 12.28, 36.58], [-10.75, 16.19, 36.44], [-11.79, 11.88, 35.87], [-10.47, 14.03, 34.64], [-7.88, 13.32, 34.21], [-13.55, 13.65, 33.9], [-11.76, 11.9, 32.57], [-9.41, 13.11, 32.19], [-11.27, 15.1, 31.82], [-13.56, 13.66, 30.45], [-10.96, 12.99, 30.09], [-8.6, 14.21, 29.73], [-11.22, 15.16, 28.38], [-12.46, 12.82, 27.98], [-9.83, 12.16, 27.71], [-8.56, 14.38, 26.18], [-10.51, 16.46, 25.88], [-11.49, 13.94, 25.6], [-4.2, 9.61, 36.58], [-9.86, 9.95, 36.44], [-7.33, 9.2, 35.87], [-6.02, 11.36, 34.64], [-6.99, 7.08, 34.21], [-9.1, 10.98, 33.9], [-7.3, 9.22, 32.57], [-4.96, 10.44, 32.19], [-6.81, 12.42, 31.82], [-9.12, 11.0, 30.44], [-6.52, 10.29, 30.12], [-7.76, 7.96, 29.75], [-6.83, 12.43, 28.39], [-8.04, 10.07, 27.99], [-5.41, 9.4, 27.74], [-7.79, 8.02, 26.15], [-9.56, 10.0, 26.09], [-7.2, 11.09, 25.55], [-3.31, 3.37, 36.58], [-5.4, 7.28, 36.44], [-2.88, 6.53, 35.87], [-1.56, 8.68, 34.64], [-2.54, 4.41, 34.21], [-4.64, 8.3, 33.9], [-2.85, 6.55, 32.57], [-4.07, 4.2, 32.19], [-5.92, 6.19, 31.82], [-4.69, 8.31, 30.48], [-2.09, 7.59, 30.13], [-3.31, 5.25, 29.78], [-5.98, 6.17, 28.49], [-3.63, 7.35, 28.12], [-1.02, 6.69, 27.73], [-3.35, 5.33, 26.16], [-5.25, 7.24, 26.04], [-2.89, 8.48, 25.83], [-13.11, 14.96, 36.58], [-0.95, 4.61, 36.44], [1.58, 3.86, 35.87], [-0.67, 2.45, 34.64], [-12.34, 15.99, 34.21], [-0.19, 5.63, 33.9], [1.61, 3.88, 32.57], [0.39, 1.53, 32.19], [-1.47, 3.51, 31.82], [-0.23, 5.63, 30.47], [-1.19, 1.36, 30.15], [1.17, 2.58, 29.76], [-1.55, 3.47, 28.49], [0.81, 4.66, 28.07], [-0.11, 0.5, 27.8], [1.07, 2.56, 26.16], [-0.81, 4.51, 26.12], [-1.94, 2.11, 25.71]], "largest_force_eV_per_A": 0.075}, "notes_on_the_results": {"warnings": ["The joined cell has rearranged, moving an atom of O in HfO₂ by 1.8 Å, and another search could end elsewhere."]}, "run_times": ["structure search with the learned potential PET-MAD and D3 (240 atoms): 441 s on 16 vCPUs (Intel Xeon).", "r²SCAN+rVV10 potentials and edges of a bulk crystal in our DFT code (6 atoms): 4 s on 16 vCPUs (AMD EPYC).", "HSE06 band edges of a bulk crystal in our DFT code (6 atoms): 7 s on 16 vCPUs (AMD EPYC).", "r²SCAN+rVV10 relaxation of a slab in our DFT code, 4 runs (72 to 240 atoms): 313 to 4,574 s each on 16 vCPUs (Intel Xeon).", "r²SCAN+rVV10 single point of a slab in our DFT code (240 atoms): 887 s on 60 vCPUs (Intel Xeon).", "r²SCAN+rVV10 single point of a slab in our DFT code, 2 runs (72 to 168 atoms): 142 to 436 s each on 16 vCPUs (Intel Xeon)."]}